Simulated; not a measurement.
{"reaction": "SiBr4 + GeH3 → SiBr3 + GeH3Br", "what": "Abstraction in the gas: GeH3 takes Br from Si.", "about": "One reaction of two uncharged molecules in the gas. The first is a precursor for atomic layer or chemical vapour deposition, a fragment of one or the product of its earlier exchanges, and the other a co-reactant, etchant, by-product or radical that it may meet. Such reactions run where doses overlap, and are only analogues of those on a surface. The reaction was listed by rule, so the same pair may react faster in another way, and its molecules may never have been made. Each is taken as a monomer, though some, such as BH3 and many of Al's, dimerise. Formulas show which atoms are joined, and no multiple bonds.", "method": {"program": "PySCF 2.15.1, in Gaussian basis sets with density fitting. Elements beyond Kr have scalar-relativistic core potentials, and lighter ones no relativity.", "search": "The learned potential OrbMol-v2 searched each molecule's shapes, conformers and spins. It sought the path from random guesses with the bonds half made, and by drawing the free molecules together, and followed each saddle down on both sides. Isomers of one complex are taken to interconvert freely.", "structures": "The lowest few forms of each molecule and the lowest path's saddles were relaxed in ωB97X-D3(BJ), in def2-TZVP with def2-SVP on C and H. So were that path's intermediates, and the reactants' complex and the deepest one where the potential binds them by over 34 kJ/mol, in one whole spin. That functional also gave the harmonic vibrations (by finite differences), the dipoles, the Mayer bond orders and the Hirshfeld charges, whose free atoms are spherical, spin-restricted Hartree–Fock ones.", "energies": "Single points on those structures in def2-TZVPD, with no counterpoise correction. ωB97M-V is the main method, and each molecule has the spin that is lowest in it. Open shells are unrestricted, and so is a singlet saddle, pair's complex or molecule with a partly filled d shell, where ωB97X-D3(BJ) finds that lower. Those states were tested for stability only in that functional, from which the others start. The d⁰ molecules of Cr, Ru and Os were tested too, unless a doubt says otherwise, but are taken as open shells only where all four functionals prefer that by 8 kJ/mol or more, since exact exchange favours it. Other singlet molecules are restricted and untested. r²SCAN has no exact exchange, and usually puts barriers too low. Spin–orbit coupling is left out, but for the levels of free O, OH and halogen atoms, which are from separate first-order PBE0 runs in our DFT code.", "CCSD(T)": "On restricted Hartree–Fock orbitals with a frozen core, in def2-TZVPP, plus MP2's change on going to def2-QZVPP. It isn't extrapolated to a complete basis. Transition metals' outer s and p shells, and the d shells of Ga to Br and In to I, are correlated in these valence bases with no counterpoise correction, which overbinds their saddles and complexes (by up to 26 kJ/mol, or 39%, in a few tests in MP2).", "thermal_terms": "Ideal gases at 1 bar, of rigid rotors with unscaled harmonic vibrations, each in one conformer. The entropy of modes under about 100 cm⁻¹ is damped by Grimme's formula. All the methods share these terms.", "rates": "Transition-state theory from the free reactants over each saddle, with Eckart's tunnelling. That is in series with their meeting, as hard spheres 5 Å across, and with the products' parting, by detailed balance with such a meeting (or for a single product, with its falling apart at kT/h). They're forward rates, in the limit of high pressure, with any complex in a steady state. An error of 10 kJ/mol changes one eightfold at 300 °C. The shared entropies' error can be tenfold too, and isn't in the spread."}, "known_errors": ["Against measurements on small molecules, ωB97M-V missed three of our five marks. Its reaction enthalpies are off by 7 kJ/mol on average (8%) in 27 cases with no transition metal, which passed, and by 20 (24%) in 14 with one, which missed. Its 16 rates of abstraction are off threefold on average, which passed. Its 12 other rates are off twentyfold, and their changes between like cases by 106%, which missed. The worst are its only two of transition metals: Ti(NMe2)4 with NH3 is ten million times too slow, for no known reason, and Fe(CO)4 with H2, which changes spin, 20,000 times too fast. Its 20 activation energies are off by 7 kJ/mol (42%), which missed. In that order CCSD(T), which lacks that Ti case, is off by 6%, 16%, elevenfold, eightfold and 21%. Four more cases have no calculated rate. Nearly all the rates are of silanes and germanes, and none is of Mo, W, Ru, Rh or Ir, nor of an exchange between centres, a silylation, an addition to an oxo or a transfer of O.", "In 47 random cases with a rate, most of them small, a separate search from other random starts gave one over ten times higher in 1 (2%), by 300,000 times, and over ten times lower in 2.", "DFT refines only the potential's lowest saddle for a stage, unless that fails. "], "molecules": {"SiBr4": {"spin": "singlet", "reacting_bonds": ["Si–Br 2.18 Å, order 1.26"], "charges_e": ["Si +0.25"], "dipole_D": 0.01, "symmetry_number": 12}, "GeH3": {"spin": "doublet", "dipole_D": 0.02, "symmetry_number": 3}, "SiBr3": {"spin": "doublet", "dipole_D": 0.45, "symmetry_number": 3}, "GeH3Br": {"spin": "singlet", "reacting_bonds": ["Ge–Br 2.30 Å, order 1.01"], "charges_e": ["Ge +0.30"], "dipole_D": 1.96, "symmetry_number": 3}}, "reaction_enthalpy_at_298_K_kJ_mol": {"ωB97M-V": 25.3, "PW6B95-D3(BJ)": 10.5, "PBE0-D3(BJ)": 11.7, "r²SCAN-D4": 10.8, "CCSD(T)": 21.5, "range": "14.8 kJ/mol, 93% of their mean size", "signs": "agree"}, "of_which_zero_point_kJ_mol": 6.8, "reaction_entropy_at_298_K_J_mol_K": 24.3, "ωB97M-V_reaction_free_energy_at_1_bar_kJ_mol": {"100 °C": 16.0, "200 °C": 13.3, "300 °C": 10.6, "400 °C": 7.9}, "paths": [{"whole_spin": "doublet", "tries": 192, "path": "The lowest found. A lower one may exist.", "stages": [{"saddle_between": "the reactants' complex and the products' complex, by descents in DFT", "imaginary_mode_cm-1": "213i", "enthalpy_over_the_free_reactants_at_298_K_kJ_mol": {"ωB97M-V": 49.0, "PW6B95-D3(BJ)": 26.1, "PBE0-D3(BJ)": 22.1, "r²SCAN-D4": 19.6, "range": "29.4 kJ/mol, 101% of their mean size", "signs": "agree"}, "of_which_zero_point_kJ_mol": 4.0, "entropy_at_298_K_J_mol_K": -128.3, "parting": ["Si–Br 2.47 Å, order 0.79"], "forming": ["Ge–Br 2.54 Å, order 0.59"], "charge_on_the_first_reactants_atoms_e": -0.12, "spin_on_them": 0.58, "structure_Å": "Br 0.00 0.00 0.00; Si 1.89 0.65 -0.92; Br 1.50 1.31 -3.26; Br 3.34 -1.00 -0.84; Br 2.69 2.37 0.21; Ge 1.09 2.00 -5.67; H -0.07 1.14 -6.19; H 0.73 3.49 -5.65; H 2.39 1.74 -6.43"}]}], "rates": {"°C": [100, 200, 300, 400], "log10_rate_constant_cm3_per_molecule_and_s": {"ωB97M-V": [-20.1, -18.7, -17.7, -17.0], "PW6B95-D3(BJ)": [-16.9, -16.1, -15.6, -15.2], "PBE0-D3(BJ)": [-16.4, -15.7, -15.2, -14.9], "r²SCAN-D4": [-16.0, -15.4, -15.0, -14.7], "range": [4.1, 3.3, 2.7, 2.3]}, "ωB97M-V_log10_chance_per_collision": [-10.6, -9.2, -8.2, -7.6], "ωB97M-V_limited_at_300_°C_by": "a saddle", "ωB97M-V_tunnelling_factor_at_the_highest_saddle": [1.0, 1.0, 1.0, 1.0]}, "run_times": ["search over shapes, conformers and spins, with the learned potential OrbMol-v2, 4 runs (4 to 5 atoms): 11 to 17 s each on 4 vCPUs (AMD EPYC, Intel Xeon).", "ωB97X-D3(BJ) relaxations and vibrations, and single points in four functionals, in PySCF, 2 runs (4 to 5 atoms): 282 to 312 s each on 8 vCPUs (AMD EPYC).", "ωB97X-D3(BJ) relaxations and vibrations, and single points in four functionals, in PySCF, 2 runs (4 to 5 atoms): 32 to 64 s each on 4 vCPUs (AMD EPYC).", "search for a reaction's path, with the learned potential OrbMol-v2, 2 runs (9 atoms): 91 to 262 s each on 16 vCPUs (AMD EPYC, Intel Xeon).", "ωB97X-D3(BJ) saddle search and vibrations, and single points in four functionals, in PySCF (9 atoms): 3,682 s on 8 vCPUs (AMD EPYC).", "CCSD(T) in a triple-zeta basis, and MP2 in that and a quadruple-zeta one, in PySCF, 2 runs (4 to 5 atoms): 351 to 752 s each on 16 vCPUs (AMD EPYC).", "CCSD(T) in a triple-zeta basis, and MP2 in that and a quadruple-zeta one, in PySCF, 2 runs (4 to 5 atoms): 65 to 83 s each on 4 vCPUs (AMD EPYC, Intel Xeon)."]}